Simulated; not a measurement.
{"formula": "Mg5Ga3", "space_group": "I4/mcm", "property": "plasma frequency and Fermi velocity", "method": {"name": "r²SCAN", "program": "The DFT code and BoltzTraP2 26.3.1", "known_error": "In our tests on 28 metals, its plasma frequencies missed the measured ones by 13% in the median and were mostly too high, most of all in the magnets Fe and FeSn, at 1.7 and 2.6 times the measured."}, "notes": ["BoltzTraP2 interpolated the bands from 1221 irreducible k-points. The sums over the Fermi surface are at 300 K, without spin–orbit coupling. The plasma frequency is Drude's, unscreened. All electrons are taken to have one mean free path λ, which isn't calculated. Correlations that make electrons heavier are left out."], "structure": {"cell": {"a": 6.972, "c": 13.219}, "sites": [["Mg", "4c", 0, 0, 0], ["Mg", "16l", 0.1684, 0.6684, 0.1505], ["Ga", "4a", 0, 0, 0.25], ["Ga", "8h", 0.3722, 0.8722, 0]], "relaxed_in": "r²SCAN", "starting_structure": "a guess, made by putting other elements into another crystal's structure, and relaxing or resizing it with learned potentials"}, "values": {"plasma_frequency_eV": 5.32, "rms_fermi_velocity_1e5_m_per_s": 8.11, "resistivity_times_mean_free_path_1e-16_ohm_m2": 15.1, "lowest_plasma_frequency_eV": 5.29, "highest_plasma_frequency_eV": 5.37, "resistivity_times_mean_free_path_along_best_axis_1e-16_ohm_m2": 15.0, "resistivity_times_mean_free_path_along_worst_axis_1e-16_ohm_m2": 15.3}, "ground_state": {"method": "r²SCAN", "program": "dft", "energy_above_hull_meV_per_atom": 29, "magnetic_order": "none"}, "notes_on_the_results": {"notes": ["The plasma frequency is 5.29 eV in the ab plane and 5.37 along c, with a root mean square of 5.32. On their own k-mesh, these sums have 0.33 states per eV and atom at the Fermi level.", "The resistivity times λ is 15.0 × 10⁻¹⁶ Ω m² in the ab plane and 15.3 along c, with a harmonic mean of 15.1."]}, "run_times": {"this_property": ["r²SCAN single point with band energies, 9 runs (16 atoms, 147 k-points): from 9 s (bands at 30 k-points) to 58 s (bands at 1,221 k-points) on 16 vCPUs, summing to 4.2 min.", "BoltzTraP2, band interpolation and Boltzmann transport, 5 runs (16 atoms, 8 bands): from 7 s (30 irreducible k-points) to 20 s (1,221 irreducible k-points) on 4 vCPUs (AMD EPYC), summing to 59 s.", "Together these used 72 vCPU-minutes."]}}